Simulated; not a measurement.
{"formula": "SrSbF7", "space_group": "P-1", "property": "effective masses", "method": {"name": "r²SCAN without spin–orbit coupling or phonons, as the bare bands' conductivity masses, averaged over each edge's carriers at 300 K", "program": "The DFT code and BoltzTraP2 26.3.1", "known_error": "We have no test on bands as narrow as its holes', whose masses depend strongly on the functional, and whose real carriers often hop as small polarons, while in our tests the electrons' masses of 12 semiconductors were 8% off HSE06's."}, "notes": ["A carrier's mass is the harmonic mean over directions.", "The distance to the next band is the least at one k-point, among the states within 0.1 eV of the edge.", "Values are capped at 50 mₑ. A heavier mass is only rough, and the interpolation's noise can make it far too light.", "Coordinates of k are in the reciprocal axes of the conventional cell.", "The remaining notes are on the crystal's structure and ground state.", "The gap of a halide in r²SCAN is typically 25 to 35% too narrow, by our tests."], "caution": "The crystal's structure or ground state is in some doubt; see the notes after the results.", "structure": {"cell": {"a": 4.716, "b": 7.368, "c": 8.068, "alpha": 104.03, "beta": 83.98, "gamma": 98.64}, "sites": [["Sr", "2i", 0.2423, 0.3234, 0.3459], ["Sb", "2i", 0.3296, 0.1828, 0.8203], ["F", "2i", 0.0947, -0.0506, 0.8206], ["F", "2i", 0.1923, 0.1822, 0.6064], ["F", "2i", 0.0365, 0.3173, 0.9388], ["F", "2i", 0.2547, 0.6005, 0.5808], ["F", "2i", 0.4266, 0.5914, 0.1969], ["F", "2i", 0.5377, 0.8074, 0.9631], ["F", "2i", 0.6191, 1.0373, 0.705]], "relaxed_in": "r²SCAN", "starting_structure": "a guess, made by putting other elements into another crystal's structure, and relaxing or resizing it with learned potentials"}, "values": {"electron_mass_mₑ": 0.96, "electron_masses_by_direction_mₑ": {"at 8° from [01−1]": 0.85, "at 10° from [1−1−1]": 0.96, "at 30° from [111]": 1.1}, "electron_density_of_states_mass_mₑ": 0.93, "effective_density_of_conduction_states_at_300_K_per_cm3": 2.3e+19, "conduction_bottom_at": "Γ", "distance_to_the_next_conduction_band_eV": 0.81, "hole_mass_mₑ": 3.4, "hole_masses_by_direction_mₑ": {"along a": 1.1, "across that direction": "over 50"}, "hole_density_of_states_mass_mₑ": 10, "effective_density_of_valence_states_at_300_K_per_cm3": 8.5e+20, "valence_top_at": "zone-boundary point k = (0, 0, 0.5)", "distance_to_the_next_valence_band_eV": 0.03}, "ground_state": {"method": "r²SCAN", "program": "dft", "energy_above_hull_meV_per_atom": 0, "magnetic_order": "none"}, "notes_on_the_results": {"notes": ["The valence band comes within 0.02 eV of its top at Γ too.", "Holes, whose edge lies at the zone-boundary point k = (0, 0, 0.5): 1.12 mₑ along a and over 4300 across that direction, with a harmonic mean of 3.37. Their band comes within 0.02 eV of that edge at Γ, where the gap counts as direct. Their density-of-states mass, with all bands and valleys, is 10.4 mₑ. At the edge's own wavevector, the next band lies 0.10 eV lower. Among the states within 0.1 eV of the edge, that vertical distance falls to about 0.03 eV.", "The remaining notes are on the crystal's structure and ground state.", "The crystal's relaxation moved far from the starting structure."]}, "run_times": {"this_property": ["r²SCAN single point with band energies, 5 runs (18 atoms, 36 k-points): from 12 s (bands at 106 k-points) to 16 s (bands at 320 k-points) on 16 vCPUs (AMD EPYC), summing to 71 s.", "r²SCAN single point with band energies (18 atoms, 36 k-points, bands at 1 k-point): 12 s on 4 vCPUs (AMD EPYC).", "BoltzTraP2, band interpolation and Boltzmann transport (18 atoms, 5 bands, 629 irreducible k-points): 11 s on 4 vCPUs (AMD EPYC).", "Together these used 20 vCPU-minutes."]}}